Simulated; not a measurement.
{"material": "Pnma LaAsTe(001) on P-4m2 AlInAs₂(001) [zincblende (100)]", "family": "junctions of semiconductors and insulators", "design": {"substrate": "AlInAs2", "film": "LaAsTe", "fit": 1}, "method": "One abrupt interface between two stoichiometric slabs in vacuum, at 0 K, with the film strained to the substrate. Indices are on the axes of each space group's standard setting. Each crystal was relaxed beforehand in r²SCAN+rVV10 in VASP. The learned potential PET-MAD ranked its faces and endings, and with D3 chose the arrangement, and but for magnetic metals and some other magnets set the film's thinning and inner displacements and each slab's far face, which DFT holds as they are. r²SCAN+rVV10 in our DFT code (PAW, 480 eV, dipole correction) relaxed up to 6 Å on each side of the interface, and the same atoms of each slab alone, for up to three pairs of endings. The values are those of the pair with the highest work of separation less the cost of its two cuts, which is the potential's less what the bare slabs gain in DFT. Band edges are those of the unstrained bulk crystals in HSE06, plus any spin–orbit shift, lined up by the atoms' potentials in each slab's middle, and followed to the interface along any field there. The spin–orbit shifts of LaAsTe are HSE06's own, on that build. They're how far the whole zone's edges move, against the mean potential, when the coupling is turned on. The spin–orbit shifts of AlInAs₂ are from r²SCAN in VASP.", "check_against_measurements": {"summary": "The valence offsets were compared with published measurements on 103 pairs, whatever face was measured, and the conduction offsets on 40, many of them derived from measured gaps. They were 0.91 and 0.93 eV off (root mean square). Half of the valence offsets were within 0.38 eV, but 19 missed by over 1 eV, and the worst by 3.9 eV. Sorted afterwards, those with a face that is said to be made neutral by a partly filled plane, or with a warning of a field, did no better than predicting no change, and those with a gap of over 6 eV were about 1.2 eV off. The work and the dipole are unchecked. About a fifth of the library was added after this comparison: most of its magnets, ordered alloys and semimetals, every crystal of over 24 atoms, and those with Pr, Nd or a noble gas.", "properties": {"valence offset": {"bar": "missed, with a mean error in a change of 0.92 eV, against a bar of 0.35 and 1.76 for predicting no change", "least_change_taken_as_resolved": "0.95 eV"}, "conduction offset": {"bar": "missed, with a mean error in a change of 0.70 eV, against a bar of 0.35 and 1.42 for predicting no change", "least_change_taken_as_resolved": "0.95 eV"}}}, "warnings": ["Under this face, AlInAs₂'s ordered cell has planes with unlike shares of In and Al, where a random alloy's are alike. So its bare levels and the values belong to this ordering and ending, and needn't be the alloy's.", "AlInAs₂ is a small ordered cell, which stands for a crystal whose mixed atoms are usually disordered. Its gap and band edges may differ from a random one's by a few tenths of an eV.", "Nothing tests how far the two crystals would react in time, or whether this interface could be grown. Other faces, endings or oxygen contents can give very different values."], "caution": "Some of these results are doubtful; see the notes after them.", "substrate": {"formula": "AlInAs2", "space_group": "P-4m2", "lattice_lengths_A": [4.14, 4.14, 5.898], "face": "(001)", "cells_in_the_ending": 2, "outer_planes_before_relaxing": "In, As₂ at 1.6 Å, Al₂ at 2.9 Å", "on_the_relaxed_bare_face": "each element's outermost atom lies at a depth of 0.0 Å for In, 0.3 Å for As and 1.7 Å for Al", "hse06_gap_eV": 1.4, "r2scan_rvv10_gap_without_spin_orbit_coupling_eV": 1.22, "spin_orbit_coupling_included": true, "bare_ionisation_energy_eV": 4.91, "bare_electron_affinity_eV": 3.51}, "film": {"formula": "LaAsTe", "space_group": "Pnma", "lattice_lengths_A": [7.898, 4.183, 10.36], "face": "(001)", "cells_in_the_ending": 1, "outer_planes_before_relaxing": "LaTe, As at 1.2 Å, As at 2.0 Å", "on_the_relaxed_bare_face": "each element's outermost atom lies at a depth of 0.0 Å for Te, 0.5 Å for La and 1.1 Å for As", "note": "The lattice lengths are the unstrained crystal's, and the bare levels the strained film's.", "hse06_gap_eV": 0.4, "r2scan_rvv10_gap_without_spin_orbit_coupling_eV": 0.27, "spin_orbit_coupling_included": true, "bare_ionisation_energy_eV": 4.28, "bare_electron_affinity_eV": 3.88}, "fit": "2 cells of LaAsTe(001) on 4 of AlInAs₂(001), with [010] along [010], in 68.6 Å² and 124 atoms; the film is strained by +4.8% and −1.0% in the plane and −1.5% along its normal", "values": {"valence_offset_eV": -0.11, "conduction_offset_eV": -1.1, "work_of_separation_J_per_m2": 0.87, "shortest_distance_across_A": 2.94, "interface_dipole_eV": -0.74, "alignment": "between types I and II, as the two valence edges are nearly level"}, "standard_errors": {}, "definitions": {"valence_offset_eV": "The film's valence edge less the substrate's.", "conduction_offset_eV": "The film's conduction edge less the substrate's.", "work_of_separation_J_per_m2": "The energy to part the interface into two relaxed slabs, with the film still strained.", "shortest_distance_across_A": "The shortest distance between an atom of the substrate and one of the film.", "interface_dipole_eV": "How far joining raises the film's levels against the substrate's, from where a common vacuum level puts them."}, "search": ["the learned potential PET-MAD, with D3's dispersion, relaxed 32 placings, and has a work of separation of 0.86 J/m² for this one", "AlInAs₂(001) is made neutral by a partly filled outer plane, and ends, before relaxing and in 2 cells of its face, in In, As₂ at 1.6 Å, Al₂ at 2.9 Å", "LaAsTe ends, before relaxing and in one cell of its face, in LaTe, As at 1.2 Å, As at 2.0 Å", "AlInAs₂'s indices are on its ordered cell's axes, and its (001) is the (100) face of its parent zincblende"], "other_endings": [], "bonding": "shortest distance across 2.94 Å (Te–In, the film's atom first); contacts within 1.17 times their covalent radii and 0.7 Å of both atoms' shortest: Te–In 2.9 per nm² at 2.94 Å, As–In 1.5 per nm² at 3.00 Å, La–As 2.9 per nm² at 3.02–3.04 Å, La–In 2.9 per nm² at 3.39–3.51 Å", "structure": {"cell_A": [[0.0, 8.28, 0.0], [-8.28, 0.0, 0.0], [0.0, 0.0, 60.48]], "symbols": "In As As Al Al As As In In As As Al Al As As In In As As Al Al As As In In As As Al Al As As In In As As Al Al As As In In As As Al Al As As In In As As Al Al As As In In As As Al Al As As In La Te As As Te La La Te As As Te La La Te As As Te La La Te As As Te La La Te As As Te La La Te As As Te La La Te As As Te La La Te As As Te La La Te As As Te La La Te As As Te La", "substrate_atoms": 64, "positions_from_the_learned_potential_A": [[-0.0, 0.01, 6.57], [-8.28, 5.82, 6.77], [-0.0, 2.47, 6.77], [-6.21, 2.07, 8.2], [-6.21, 6.21, 8.2], [-6.19, 4.14, 9.57], [-2.09, 4.14, 9.57], [0.0, 0.0, 11.17], [0.0, 4.14, 11.17], [0.0, 6.21, 12.77], [0.0, 2.07, 12.77], [-6.21, 2.07, 14.12], [-6.21, 6.21, 14.12], [-6.21, 4.14, 15.47], [-2.07, 4.14, 15.47], [0.0, 0.0, 17.07], [0.0, 4.14, 17.07], [0.0, 6.21, 18.67], [0.0, 2.07, 18.67], [-6.21, 2.07, 20.02], [-6.21, 6.21, 20.02], [-6.21, 4.14, 21.36], [-2.07, 4.14, 21.36], [0.0, 0.0, 22.97], [0.0, 4.14, 22.97], [-0.05, 6.2, 24.57], [-0.05, 2.08, 24.57], [-6.19, 2.09, 25.85], [-6.2, 6.21, 25.85], [-5.63, 4.15, 27.12], [-2.15, 4.14, 27.41], [-7.91, 4.15, 28.15], [-4.14, 4.15, 6.57], [-4.14, 1.68, 6.77], [-4.14, 6.61, 6.77], [-2.07, 6.21, 8.2], [-2.07, 2.07, 8.2], [-2.05, 8.28, 9.57], [-6.23, 8.28, 9.57], [-4.14, 4.14, 11.17], [-4.14, 0.0, 11.17], [-4.14, 2.07, 12.77], [-4.14, 6.21, 12.77], [-2.07, 6.21, 14.12], [-2.07, 2.07, 14.12], [-2.07, 0.0, 15.47], [-6.21, 0.0, 15.47], [-4.14, 4.14, 17.07], [-4.14, 0.0, 17.07], [-4.14, 2.07, 18.67], [-4.14, 6.21, 18.67], [-2.07, 6.21, 20.02], [-2.07, 2.07, 20.02], [-2.07, 0.0, 21.36], [-6.21, 0.0, 21.36], [-4.14, 4.14, 22.97], [-4.14, 0.0, 22.97], [-4.1, 2.05, 24.55], [-4.1, 6.23, 24.54], [-2.09, 6.2, 25.99], [-2.09, 2.07, 26.0], [-2.07, 8.27, 27.47], [-6.8, 0.01, 27.11], [-4.59, 8.28, 28.27], [-6.89, 6.21, 53.31], [-0.82, 8.27, 53.91], [-3.8, 6.21, 52.75], [-5.01, 0.0, 51.8], [-7.95, 6.21, 50.42], [-2.14, 8.28, 50.71], [-6.22, 0.01, 48.68], [-3.64, 6.21, 48.62], [-0.88, 8.23, 47.49], [-7.84, 6.26, 46.66], [-5.09, 8.28, 45.54], [-2.51, 6.21, 45.48], [-6.65, 6.21, 43.57], [-0.95, 8.28, 43.51], [-3.7, 6.26, 42.39], [-5.02, 8.23, 41.56], [-7.78, 6.21, 40.43], [-2.08, 0.0, 40.38], [-6.22, 0.01, 38.47], [-3.64, 6.21, 38.42], [-0.88, 8.23, 37.29], [-7.84, 6.26, 36.46], [-5.09, 8.28, 35.33], [-2.51, 6.21, 35.28], [-6.63, 6.19, 33.31], [-0.8, 0.0, 33.49], [-3.76, 6.22, 32.12], [-4.96, 0.01, 31.15], [-7.86, 6.19, 30.22], [-1.84, 0.01, 30.5], [-6.89, 2.07, 53.31], [-0.82, 4.13, 53.91], [-3.8, 2.07, 52.75], [-5.01, 4.14, 51.8], [-7.95, 2.07, 50.42], [-2.14, 4.14, 50.71], [-6.22, 4.15, 48.68], [-3.64, 2.07, 48.62], [-0.88, 4.09, 47.49], [-7.84, 2.12, 46.66], [-5.09, 4.14, 45.54], [-2.51, 2.07, 45.48], [-6.65, 2.07, 43.57], [-0.95, 4.14, 43.51], [-3.7, 2.12, 42.39], [-5.02, 4.09, 41.56], [-7.78, 2.07, 40.43], [-2.08, 4.14, 40.38], [-6.22, 4.15, 38.47], [-3.64, 2.07, 38.42], [-0.88, 4.09, 37.29], [-7.84, 2.12, 36.46], [-5.09, 4.14, 35.33], [-2.51, 2.07, 35.28], [-6.63, 2.1, 33.32], [-0.88, 4.14, 33.47], [-3.76, 2.08, 32.12], [-5.05, 4.15, 31.25], [-7.85, 2.11, 30.22], [-2.11, 4.15, 30.48]], "relaxed_positions_A": [[-0.0, 0.01, 6.57], [-8.28, 5.82, 6.77], [-0.0, 2.47, 6.77], [-6.21, 2.07, 8.2], [-6.21, 6.21, 8.2], [-6.19, 4.14, 9.57], [-2.09, 4.14, 9.57], [0.0, 0.0, 11.17], [0.0, 4.14, 11.17], [0.0, 6.21, 12.77], [0.0, 2.07, 12.77], [-6.21, 2.07, 14.12], [-6.21, 6.21, 14.12], [-6.21, 4.14, 15.47], [-2.07, 4.14, 15.47], [0.0, 0.0, 17.07], [0.0, 4.14, 17.07], [0.0, 6.21, 18.67], [0.0, 2.07, 18.67], [-6.21, 2.07, 20.02], [-6.21, 6.21, 20.02], [-6.21, 4.14, 21.36], [-2.07, 4.14, 21.36], [0.0, 0.0, 22.97], [0.0, 4.14, 22.97], [-0.03, 6.2, 24.58], [-0.03, 2.08, 24.58], [-6.18, 2.09, 25.86], [-6.18, 6.19, 25.86], [-5.62, 4.14, 27.17], [-2.18, 4.14, 27.42], [-7.91, 4.14, 28.16], [-4.14, 4.15, 6.57], [-4.14, 1.68, 6.77], [-4.14, 6.61, 6.77], [-2.07, 6.21, 8.2], [-2.07, 2.07, 8.2], [-2.05, 8.28, 9.57], [-6.23, 8.28, 9.57], [-4.14, 4.14, 11.17], [-4.14, 0.0, 11.17], [-4.14, 2.07, 12.77], [-4.14, 6.21, 12.77], [-2.07, 6.21, 14.12], [-2.07, 2.07, 14.12], [-2.07, 0.0, 15.47], [-6.21, 0.0, 15.47], [-4.14, 4.14, 17.07], [-4.14, 0.0, 17.07], [-4.14, 2.07, 18.67], [-4.14, 6.21, 18.67], [-2.07, 6.21, 20.02], [-2.07, 2.07, 20.02], [-2.07, 0.0, 21.36], [-6.21, 0.0, 21.36], [-4.14, 4.14, 22.97], [-4.14, 0.0, 22.97], [-4.1, 2.05, 24.54], [-4.1, 6.23, 24.54], [-2.09, 6.2, 25.99], [-2.08, 2.08, 25.99], [-2.02, 8.28, 27.48], [-6.79, 0.0, 27.13], [-4.57, 8.28, 28.25], [-6.92, 6.21, 53.36], [-0.85, 8.28, 53.96], [-3.83, 6.22, 52.81], [-5.04, 0.01, 51.86], [-7.98, 6.21, 50.47], [-2.17, 8.28, 50.77], [-6.25, 0.01, 48.73], [-3.67, 6.22, 48.68], [-0.91, 8.24, 47.54], [-7.87, 6.27, 46.72], [-5.12, 8.28, 45.59], [-2.54, 6.21, 45.54], [-6.68, 6.21, 43.63], [-0.98, 8.28, 43.57], [-3.73, 6.26, 42.45], [-5.05, 8.24, 41.62], [-7.81, 6.22, 40.49], [-2.11, 0.01, 40.43], [-6.25, 0.01, 38.52], [-3.67, 6.22, 38.47], [-0.91, 8.24, 37.34], [-7.87, 6.27, 36.51], [-5.12, 8.28, 35.39], [-2.54, 6.21, 35.33], [-6.66, 6.19, 33.38], [-0.85, 0.01, 33.52], [-3.75, 6.22, 32.2], [-5.01, 0.01, 31.22], [-7.86, 6.19, 30.27], [-1.88, 0.01, 30.5], [-6.92, 2.07, 53.36], [-0.85, 4.14, 53.96], [-3.83, 2.08, 52.81], [-5.04, 4.15, 51.86], [-7.98, 2.07, 50.47], [-2.17, 4.14, 50.77], [-6.25, 4.15, 48.73], [-3.67, 2.08, 48.68], [-0.91, 4.1, 47.54], [-7.87, 2.13, 46.72], [-5.12, 4.14, 45.59], [-2.54, 2.07, 45.54], [-6.68, 2.07, 43.63], [-0.98, 4.14, 43.57], [-3.73, 2.12, 42.45], [-5.05, 4.1, 41.62], [-7.81, 2.08, 40.49], [-2.11, 4.15, 40.43], [-6.25, 4.15, 38.52], [-3.67, 2.08, 38.47], [-0.91, 4.1, 37.34], [-7.87, 2.13, 36.51], [-5.12, 4.14, 35.39], [-2.54, 2.07, 35.33], [-6.66, 2.1, 33.38], [-0.92, 4.15, 33.49], [-3.75, 2.07, 32.2], [-5.11, 4.15, 31.3], [-7.86, 2.1, 30.27], [-2.13, 4.15, 30.46]], "largest_force_eV_per_A": 0.053}, "notes_on_the_results": {"warnings": ["AlInAs₂'s bare levels, and so the dipole, are those of its partly filled plane, and may be far from a real surface's. So may the line-up, where the crystals hardly bond.", "The comparison with measurements had no search of the whole zone, and took every spin–orbit shift from r²SCAN, so it doesn't test how the edges of LaAsTe are found here."]}, "run_times": ["structure search with the learned potential PET-MAD and D3 (124 atoms): 329 s on 16 vCPUs (AMD EPYC).", "r²SCAN+rVV10 potentials and edges of a bulk crystal in our DFT code, 2 runs (4 to 12 atoms): 4 to 10 s each on 16 vCPUs (AMD EPYC, Intel Xeon).", "HSE06 band edges of a bulk crystal in our DFT code, 2 runs (4 to 12 atoms): 7 to 24 s each on 16 vCPUs (AMD EPYC).", "r²SCAN+rVV10 relaxation of a slab in our DFT code, 3 runs (60 to 124 atoms): 65 to 222 s each on 16 vCPUs (AMD EPYC, Intel Xeon).", "r²SCAN+rVV10 single point of a slab in our DFT code, 3 runs (60 to 124 atoms): 64 to 249 s each on 16 vCPUs (AMD EPYC, Intel Xeon).", "HSE06 band edges of AlInAs₂, at listed points and over the zone, in our DFT code (4 atoms): 10 s on 16 vCPUs (AMD EPYC).", "HSE06 band edges of LaAsTe, at listed points and over the zone, in our DFT code (12 atoms): 36 s on 16 vCPUs (AMD EPYC).", "HSE06 band edges of LaAsTe over the zone, without and with spin–orbit coupling, each started from r²SCAN, in our DFT code (12 atoms): 912 s on 16 vCPUs (Intel Xeon)."]}